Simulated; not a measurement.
{"property": "ideal tensile strength", "host": "Cu", "host_structure": "fcc", "load": "tension along [1 1 0]", "guest": "Cd on 1 of 16 Cu sites", "cell": "Cu15Cd", "series": ["The ideal strength of fcc Cu in tension along [1 1 0], with a guest on 1 of 16 Cu sites", "The ideal strength of fcc Cu in tension along [1 1 0], by its share of Cd on Cu sites"], "definition": "The crystal is stretched along [1 1 0], which is z, with its atoms and the other five stresses relaxed. The x axis is along [0 0 1]. The guests form an ordered, neutral superlattice, whether or not so much would dissolve. Its planes of guests can set the peak, so a random solution's strength may be quite different. The ideal strength is the first peak of the true stress against the engineering strain, along a path that keeps the cell's periodicity and the symmetry that the load leaves. It is an upper bound for a crystal with no defects, and real ones usually fail far below it.", "method": "r²SCAN, PBEsol and RPBE each relaxed the crystal and followed its own path, in VASP 6.6.1 (a patched build), in a cell of 16 atoms with 729 k-points and Methfessel–Paxton smearing of 0.5 eV. All values are from plane waves to 600 eV and the PAW datasets Cu_GW and Cd_GW. Stresses were corrected for the basis's Pulay stress. An optimiser of ours relaxed whatever the load's symmetry leaves free, until what was left should change the stress by about 1% or 0.02 GPa, though a point, even the peak, can be some 6% high where the crystal is about to give way. The highest point was then nudged, within that symmetry, and relaxed again more tightly. A fall of under 2% or 0.12 GPa isn't counted as a peak. The peak is the highest calculated point, so its strain can be off by half a step, and its stress can be about 2% low. The runs had no spin. With no load, the cell was also relaxed from a shake, which found nothing over 0.015 eV lower. The pure host's path, on its own usual k-mesh, was tested near its highest stress, and further back if it was unstable there. The test took the phonons by finite displacements (Phonopy), at the 32 wavevectors of a supercell of 32 atoms with 288 k-points, and long waves in every direction from the elastic constants under that stress. It misses instabilities at other wavevectors, and any that has healed by that strain. Wavevectors are in the conventional cell's reciprocal vectors. There is no spin–orbit coupling, zero-point motion or temperature.", "known_errors": "Values of this sort haven't been checked against measurements. In a sample of cases, a finer k-mesh with less smearing moved most peaks by under 1%, but several metals' by up to 7%. Where a curve pauses, the mesh can also decide whether that pause counts as the first peak, and so change the value severalfold. Single points in a second code, our DFT code, on the same structures gave most peak stresses within 2%, and all over 1 GPa within 6%. A metal's first slope is less certain than its peak. In tests of a metal with a guest, the finer mesh moved changes from the pure host of under 20% by up to 2 percentage points, so a smaller change means little.", "peak_stress_GPa": {"r2SCAN": 4.33, "PBEsol": 4.63, "RPBE": 3.63}, "agreement": "The methods span 1 GPa, or 24% of their mean size.", "strain_at_the_peak_percent": {"r2SCAN": 6.2, "PBEsol": 6.8, "RPBE": 7.5}, "how_the_path_ends": {"r2SCAN, PBEsol and RPBE": "The stress passes through a smooth peak."}, "earlier_instability": "Whether a distortion that the path forbids sets in earlier wasn't tested. In r²SCAN, in the pure host, no tested phonon or long wave is clearly unstable at a strain of 6.2%, where the stress is 98% of its highest.", "pure_host_peak_stress_on_the_same_k_points_GPa": {"r2SCAN": 5.43, "PBEsol": 5.67, "RPBE": 4.43}, "change_from_the_pure_host_percent": {"r2SCAN": -20.4, "PBEsol": -18.5, "RPBE": -18.2}, "agreement_on_the_change": "The methods agree on the sign. They span 2.2 percentage points, or 12% of their mean size.", "unstrained_crystal": {"space_group": "Im-3m (229)", "conventional_cell_to_which_the_indices_refer_as_a_mean_over_the_supercell": {"r2SCAN": {"a_ang": 3.628}, "PBEsol": {"a_ang": 3.615}, "RPBE": {"a_ang": 3.729}}, "volume_that_the_guest_adds_good_to_about_1_r2SCAN_ang3": 8.6, "structure_r2SCAN": {"cell_ang": [[3.628, 0.0, 5.131], [3.628, -5.131, 0.0], [3.628, 5.131, 0.0]], "atoms_ang": ["Cu 1.856 1.313 1.313", "Cu 3.628 2.566 2.566", "Cu 5.400 3.819 3.819", "Cu 1.856 -1.313 1.313", "Cu 3.628 0.000 2.506", "Cu 5.485 1.313 3.819", "Cu 3.628 2.506 0.000", "Cu 3.628 -2.566 2.566", "Cu 5.485 -1.313 3.819", "Cu 3.628 0.000 0.000", "Cu 5.400 1.313 1.313", "Cu 5.400 -3.819 3.819", "Cu 3.628 -2.506 0.000", "Cu 5.400 -1.313 1.313", "Cu 7.257 0.000 2.625", "Cd 0.000 0.000 0.000"]}}, "path_r2SCAN": {"columns": ["strain_percent", "stress_GPa", "energy_meV_per_atom", "volume_change_percent", "strain_along_x_percent", "strain_along_y_percent", "the_Cu–Cu_bond_that_stretches_most_ang"], "rows": ["0.0 | 0.01 | 0.0 | 0.0 | 0.0 | 0.0 | 2.506", "1.0 | 1.28 | 0.5 | 0.3 | -0.9 | 0.2 | 2.536", "2.5 | 2.71 | 2.7 | 0.7 | -2.2 | 0.4 | 2.583", "5.0 | 4.13 | 9.1 | 1.1 | -4.6 | 1.0 | 2.664", "6.2 | 4.33 | 12.9 | 1.3 | -6.0 | 1.4 | 2.706", "7.5 | 4.24 | 16.7 | 1.3 | -7.4 | 1.8 | 2.751", "10.0 | 3.42 | 23.7 | 1.2 | -10.8 | 3.2 | 2.837"]}, "path_PBEsol_strain_percent_and_stress_GPa": "0.0 -0.01; 1.0 1.32; 2.5 2.82; 5.0 4.31; 6.2 4.59; 6.8 4.63; 7.5 4.58", "path_RPBE_strain_percent_and_stress_GPa": "0.0 0.02; 1.0 1.04; 2.5 2.19; 5.0 3.34; 6.2 3.57; 6.7 3.6; 7.1 3.62; 7.5 3.63; 8.1 3.52; 8.8 3.47; 10.0 3.11", "at_the_highest_stress_r2SCAN": {"space_group": "Fmmm (69)", "stresses_xx_yy_zz_yz_xz_xy_GPa_tension_positive": [-0.01, 0.01, 4.33, 0.0, 0.0, 0.0], "bonds_in_the_cell_with_their_lengths_unstrained_and_here_ang": ["2 Cu–Cu: 2.51 to 2.71", "4 Cu–Cu: 2.63 to 2.82", "4 Cu–Cu: 2.57 to 2.73", "4 Cu–Cu: 2.51 to 2.63", "2 Cu–Cd: 2.63 to 2.75", "2 Cu–Cu: 2.51 to 2.55", "4 Cu–Cu: 2.51 to 2.54", "8 more sets", "8 Cu–Cu: 2.57 to 2.53", "8 Cu–Cu: 2.51 to 2.47", "8 Cu–Cu: 2.63 to 2.58"], "structure": {"cell_ang": [[3.412, 0.0, 5.452], [3.412, -5.201, 0.0], [3.412, 5.201, 0.0]], "atoms_ang": ["Cu 1.755 1.332 1.411", "Cu 3.412 2.601 2.726", "Cu 5.068 3.869 4.040", "Cu 1.755 -1.332 1.411", "Cu 3.412 0.000 2.706", "Cu 5.167 1.332 4.040", "Cu 3.412 2.554 0.000", "Cu 3.412 -2.601 2.726", "Cu 5.167 -1.332 4.040", "Cu 3.412 0.000 0.000", "Cu 5.068 1.332 1.411", "Cu 5.068 -3.869 4.040", "Cu 3.412 -2.554 0.000", "Cu 5.068 -1.332 1.411", "Cu 6.823 0.000 2.746", "Cd 0.000 0.000 0.000"]}}, "run_times": ["r²SCAN relaxation of the crystal, in VASP, 2 runs (1 atoms): 19 to 227 s each on 16 vCPUs (AMD EPYC).", "r²SCAN relaxations of the crystal with its guest, in VASP (16 atoms): 1,101 s on 32 vCPUs (Intel Xeon).", "r²SCAN relaxations along the path, in VASP, 4 runs (16 atoms): 1,280 to 1,621 s each on 32 vCPUs (AMD EPYC, Intel Xeon).", "r²SCAN relaxations along the path, in VASP, 3 runs (1 atoms): 494 to 1,448 s each on 16 vCPUs (AMD EPYC).", "r²SCAN phonons and stiffness of the unstrained crystal, in VASP (32 atoms): 7,975 s on 32 vCPUs (AMD EPYC).", "r²SCAN phonons and stiffness of the strained crystal, in VASP (32 atoms): 3,327 s on 32 vCPUs (AMD EPYC).", "PBEsol relaxation of the crystal, in VASP (16 atoms): 237 s on 32 vCPUs (AMD EPYC).", "PBEsol relaxations along the path, in VASP, 3 runs (16 atoms): 1,270 to 1,663 s each on 32 vCPUs (AMD EPYC, Intel Xeon).", "PBEsol relaxation of the crystal, in VASP (1 atoms): 31 s on 16 vCPUs (AMD EPYC).", "PBEsol relaxations along the path, in VASP (1 atoms): 369 s on 16 vCPUs (AMD EPYC).", "RPBE relaxation of the crystal, in VASP (16 atoms): 307 s on 32 vCPUs (Intel Xeon).", "RPBE relaxations along the path, in VASP, 4 runs (16 atoms): 414 to 1,699 s each on 32 vCPUs (AMD EPYC, Intel Xeon).", "RPBE relaxation of the crystal, in VASP (1 atoms): 19 s on 16 vCPUs (AMD EPYC).", "RPBE relaxations along the path, in VASP (1 atoms): 271 s on 16 vCPUs (AMD EPYC)."]}